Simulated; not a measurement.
{"property": "segregation of a dopant, solute or vacancy to a planar fault", "host": "Nb", "host_structure": "bcc", "fault": "top of the slip by 1/2[1 -1 1] on (1 1 0)", "guest": "La on a site of Nb", "series": ["Guests on sites of Nb at the top of the slip by 1/2[1 -1 1] on (1 1 0) in bcc Nb"], "definition": "A segregation energy is that of the cell with the guest at a site, less that with it at the reference, 10.6 Å from the fault's middle. A negative one means that the fault binds the guest. The crystal has slipped by 0.50 of the vector, where its energy is highest, so a negative one lowers the barrier to slip.", "method": "r²SCAN, with plane waves and PAW, in a fixed periodic cell of 108 sites, in which the faults lie 21 Å apart and the guest 9.3 Å from its images. The learned potential PET-MAD, which knows no charge, relaxed 15 starts, with the guest or its neighbours pushed off each site. r²SCAN relaxed every atom, from each ideal site, keeping each start's symmetry, with each atomic plane's centre held sideways. The plane waves faded out smoothly about a cutoff of 330 eV, with Gaussian smearing of 0.2 eV, and energies are taken to zero width. It was relaxed on 4×3×1 k-points, and its energy is on 7×6×2 (generalised). The DFT code's search for lower electronic states ran on each final structure, on the coarser mesh, and included magnetic ones. PBEsol and RPBE repeated the main sites as single points on r²SCAN's structures, at 300 and 300 eV. The structures were scaled by 0.991 for PBEsol and 1.008 for RPBE, which brings the pure host to that functional's own volume. There is no spin–orbit coupling, and no vibration or temperature. Neighbours are listed out to 3.49 Å, or to 1.22 times the nearest one's distance if that is more.", "known_errors": "These segregation energies haven't been checked against measurements. Wider or longer cells, or denser k-meshes, moved the energies of ten substitutional solutes in nonmagnetic elemental metals by 0.005 eV (5%) on average, and at most by 0.02. Larger cells weren't tried in compounds. A search with three times the starts and no symmetry changed one of 13 cases drawn at random, none of them an interstitial, by over 0.01 eV. That was Ni in TiN, by 0.06, which can leave its site in several directions. A metal's expansion is an estimate, corrected by the finer mesh's stress and a guessed stiffness, and can differ by 0.05 Å from its relaxed structure's.", "segregation_energy_on_the_site_nearest_the_fault's_middle_eV": {"r2SCAN": -0.466, "PBEsol": -0.448, "RPBE": -0.474}, "agreement": "The methods agree on the sign. They span 0.026, or 6% of their mean size.", "sites": [{"height_ang": -1.25, "segregation_energy_eV": {"r2SCAN": -0.466, "PBEsol": -0.448, "RPBE": -0.474}, "r2SCAN": {"without_the_guest": {"neighbours_ang": "4 Nb at 2.861, 2 Nb at 2.868, 2 Nb at 2.882, 2 Nb at 3.304, 2 Nb at 3.310", "bader_charge_e": -0.02}, "neighbours_ang": "2 Nb at 2.901, 1 Nb at 2.920, 1 Nb at 2.962, 2 Nb at 3.019, 1 Nb at 3.039, 1 Nb at 3.090, 1 Nb at 3.331, 1 Nb at 3.374, 1 Nb at 3.424, 1 Nb at 3.475", "move_off_the_site_ang": 0.14, "bader_charge_e": 0.33, "segregation_on_the_coarser_mesh_eV": -0.45}}, {"height_ang": -3.6, "segregation_energy_eV": {"r2SCAN": 0.097, "PBEsol": 0.096, "RPBE": 0.087}, "r2SCAN": {"without_the_guest": {"neighbours_ang": "2 Nb at 2.846, 4 Nb at 2.861, 2 Nb at 2.868, 2 Nb at 3.291, 2 Nb at 3.304, 2 Nb at 3.310", "bader_charge_e": 0.02}, "neighbours_ang": "2 Nb at 2.885, 1 Nb at 2.944, 3 Nb at 2.952, 1 Nb at 3.031, 1 Nb at 3.038, 2 Nb at 3.296, 2 Nb at 3.335, 2 Nb at 3.429", "move_off_the_site_ang": 0.09, "bader_charge_e": 0.18, "segregation_on_the_coarser_mesh_eV": 0.107}}, {"height_ang": -5.91, "segregation_energy_eV": {"r2SCAN": 0.106}, "r2SCAN": {"without_the_guest": {"neighbours_ang": "2 Nb at 2.846, 6 Nb at 2.862, 2 Nb at 3.291, 4 Nb at 3.305", "bader_charge_e": 0.01}, "neighbours_ang": "1 Nb at 2.925, 2 Nb at 2.938, 2 Nb at 2.944, 1 Nb at 2.951, 1 Nb at 2.986, 1 Nb at 2.991, 2 Nb at 3.327, 1 Nb at 3.342, 1 Nb at 3.349, 2 Nb at 3.382", "move_off_the_site_ang": 0.06, "bader_charge_e": 0.15, "segregation_on_the_coarser_mesh_eV": 0.095}}, {"height_ang": -8.25, "segregation_energy_eV": {"r2SCAN": -0.005}, "r2SCAN": {"without_the_guest": {"neighbours_ang": "8 Nb at 2.862, 6 Nb at 3.305", "bader_charge_e": 0.0}, "neighbours_ang": "2 Nb at 2.940, 4 Nb at 2.952, 1 Nb at 2.992, 1 Nb at 3.001, 2 Nb at 3.337, 2 Nb at 3.346, 2 Nb at 3.384", "move_off_the_site_ang": 0.04, "bader_charge_e": 0.17, "segregation_on_the_coarser_mesh_eV": -0.001}}, {"height_ang": -10.59, "role": "the reference", "stands_at_eV": 0.0, "r2SCAN": {"without_the_guest": {"neighbours_ang": "8 Nb at 2.861, 6 Nb at 3.304", "bader_charge_e": 0.0}, "neighbours_ang": "2 Nb at 2.950, 4 Nb at 2.960, 2 Nb at 2.963, 2 Nb at 3.339, 4 Nb at 3.358", "move_off_the_site_ang": 0.0, "bader_charge_e": 0.16}}], "change_in_the_fault's_energy_for_each_percent_of_those_sites_mJ_per_m2": {"about": "It's an estimate for dilute guests spread at random, with no segregation. One part sums the energies on the 6 atomic planes of Nb nearest the fault, and is uncertain by about 0.6, from the reference alone. The other is from the fault's own stress, as each per cent changes the lattice by +0.159%, taken as alike along all axes.", "r2SCAN": -7.9, "its_parts": {"from_the_sites": -10.9, "from_the_lattice": 3.0}}, "relaxation_volume_at_the_reference_from_the_cell's_pressure_r2SCAN_ang3": 8.6, "clean_fault_r2SCAN": {"energy_mJ_per_m2": 670, "expansion_along_the_normal_ang": 0.15, "volume_for_each_site_ang3": 18.16}, "perfect_crystal_r2SCAN": {"space_group": "Im-3m (229)", "unstrained_cell_to_which_the_indices_refer": {"a_ang": 3.304, "b_ang": 3.304, "c_ang": 3.304, "alpha": 90.0, "beta": 90.0, "gamma": 90.0}, "bulk_modulus_at_fixed_shape_and_sites_GPa": 174}, "structures_r2SCAN": {"about": "The atoms are those nearest the guest, in Å from it, with z along the fault's normal.", "cell_ang": [[7.629, -5.395, 0.0], [1.907, 10.79, 0.0], [-1.431, 0.0, 21.181]], "at_a_height_of_-1.25_ang": ["La 0.000 0.000 0.000", "Nb 1.473 0.107 2.495", "Nb -1.518 0.027 2.474", "Nb 2.917 0.045 -0.124", "Nb -2.958 0.075 -0.121", "Nb 0.945 -2.861 -0.159", "Nb -1.002 -1.307 -2.533", "Nb 0.948 1.399 -2.526", "Nb -1.008 2.918 -0.131", "Nb -1.969 -2.683 -0.138", "Nb 1.903 2.783 -0.130", "Nb 1.909 -1.325 -2.516", "Nb -1.958 1.418 -2.497", "Nb -0.530 -2.672 2.406", "Nb 0.472 2.786 2.413", "Nb 2.324 -2.606 2.373", "Nb -2.401 2.691 2.386", "Nb 3.788 -2.641 -0.134", "Nb -0.025 -4.004 -2.489", "Nb 3.790 1.388 -2.507", "Nb -3.847 -1.289 -2.508", "Nb -0.031 4.085 -2.479", "Nb -0.028 0.048 -4.801", "Nb -3.378 -2.693 2.383", "Nb 3.343 2.764 2.379", "Nb -4.337 0.050 2.386", "Nb 0.449 -1.294 4.758", "Nb -0.508 1.390 4.761"], "at_the_reference": ["La 0.000 0.000 0.000", "Nb -0.986 2.780 -0.002", "Nb 0.986 -2.780 0.002", "Nb 2.958 -0.002 -0.001", "Nb -2.958 0.002 0.001", "Nb 0.981 1.388 2.425", "Nb -0.981 -1.388 -2.425", "Nb 0.985 1.385 -2.427", "Nb -0.985 -1.385 2.427", "Nb 1.929 2.725 -0.002", "Nb -1.929 -2.725 0.002", "Nb -1.931 1.366 -2.381", "Nb 1.931 -1.366 2.381", "Nb -1.933 1.366 2.383", "Nb 1.933 -1.366 -2.383", "Nb 3.815 -2.697 0.000", "Nb -0.001 4.046 2.353", "Nb -0.003 4.046 -2.355", "Nb 3.818 1.344 2.352", "Nb -3.818 -1.344 -2.352", "Nb 0.003 -4.046 2.355", "Nb 0.001 -4.046 -2.353", "Nb 3.817 1.345 -2.356", "Nb -3.817 -1.345 2.356", "Nb 0.002 -0.001 -4.702", "Nb -0.002 0.001 4.702"]}, "run_times": ["r²SCAN relaxation of the perfect crystal, in the DFT code (1 atoms): 10 s on 8 vCPUs (AMD EPYC).", "r²SCAN single points of the perfect crystal, in the DFT code (9 atoms): 92 s on 8 vCPUs (AMD EPYC).", "r²SCAN relaxations and single points along a slip, in the DFT code (9 atoms): 544 s on 16 vCPUs (AMD EPYC).", "a search of a guest's sites and forms on the learned potential PET-MAD (108 atoms): 37 s on 16 vCPUs (Intel Xeon).", "r²SCAN runs of the wide cell without a guest, in the DFT code, 2 runs (108 atoms): 439 to 579 s each on 16 vCPUs (AMD EPYC, Intel Xeon).", "r²SCAN relaxation and single point of a guest at one site, in the DFT code, 5 runs (108 atoms): 975 to 3,086 s each on 16 vCPUs (AMD EPYC, Intel Xeon 6975P-C).", "PBEsol search for the perfect crystal's volume, in the DFT code (1 atoms): 4 s on 8 vCPUs (AMD EPYC).", "PBEsol single points on r²SCAN's structures, in the DFT code, 3 runs (108 atoms): 539 to 1,223 s each on 16 vCPUs (Intel Xeon, Intel Xeon 6975P-C).", "RPBE search for the perfect crystal's volume, in the DFT code (1 atoms): 4 s on 8 vCPUs (AMD EPYC).", "RPBE single points on r²SCAN's structures, in the DFT code, 3 runs (108 atoms): 543 to 687 s each on 16 vCPUs (AMD EPYC, AMD EPYC 9755)."]}